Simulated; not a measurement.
{"formula": "Ra4TeSe3", "space_group": "Pmmm", "property": "band gap", "method": {"name": "HSE06, without phonons or spin–orbit coupling, but for the values that name the coupling", "program": "dft", "known_error": "In our tests on 150 semiconductors to which it gave 1 to 4 eV, HSE06 missed the measured gap by 0.3 eV on average, and was up to about 1 eV too narrow in ionic ones."}, "notes": ["The change that spin–orbit coupling makes to the gap is from HSE06 made self-consistent with it.", "In our tests on 16 gaps under 4 eV, HSE06 with the coupling was 0.2 eV narrower than measured on average, and it can be 1 eV narrower in an ionic crystal.", "Coordinates of k are in the reciprocal axes of the conventional cell.", "The remaining notes are on the crystal's structure and ground state.", "Nearly all the compounds of Ra from which the hull is built are copies of like elements' compounds, so a missing competing phase is likelier than usual."], "values": {"band_gap_eV": 2.79, "gap_type": "direct", "valence_top_at": "Γ", "conduction_bottom_at": "Γ", "least_direct_gap_eV": 2.79, "band_gap_with_spin_orbit_eV": 2.53, "least_direct_gap_with_spin_orbit_eV": 2.53}, "structure": {"cell": {"a": 4.878, "b": 6.926, "c": 9.782}, "sites": [["Ra", "1a", 0, 0, 0], ["Ra", "1c", 0, 0, 0.5], ["Ra", "2t", 0.5, 0.5, 0.2624], ["Te", "1e", 0, 0.5, 0], ["Se", "1g", 0, 0.5, 0.5], ["Se", "2s", 0.5, 0, 0.253]], "relaxed_in": "r²SCAN+rVV10", "starting_structure": "a guess, made by putting other elements into another crystal's structure, with its cell estimated from like compounds, by learned potentials and a fit to DFT's volumes"}, "ground_state": {"method": "r²SCAN+rVV10", "program": "dft", "energy_above_hull_meV_per_atom": 18, "band_gap_eV": 2.34, "band_gap_with_spin_orbit_eV": 2.11, "magnetic_order": "none"}, "notes_on_the_results": {"notes": ["The conduction bands are as low at the zone-boundary point k = (0.5, 0, 0), to within 0.01 eV."]}, "run_times": {"this_property": ["HSE06 single point with band energies (8 atoms, 32 k-points, bands at 1 k-point): 14 s on 32 vCPUs (Intel Xeon).", "HSE06 single point with band energies (8 atoms, 18 k-points, bands at 1 k-point): 10 s on 16 vCPUs (Intel Xeon).", "HSE06+SOC single point with band energies (8 atoms, 18 k-points, bands at 1 k-point): 11 min on 32 vCPUs (Intel Xeon).", "Together these used 5.9 vCPU-hours."]}}